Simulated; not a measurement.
{"series": "Adsorption of SiHCl3 on layered materials", "what_changes": "the material", "about": "These values are gathered from the members' own records, and the series may have further members that aren't given here. A pair of members is compared in the methods that have both. The methods disagree on it if two put it in opposite orders, each by more than any stated margin, and it's otherwise too close to tell if one is within that margin. Signs are counted likewise. A percentage is null where the mean size is within the margin. Agreement between methods doesn't show that they're right.", "quantities": [{"quantity": "adsorption energy, in eV", "methods_and_checks": ["Plane-wave PAW DFT, with one adsorbate in a periodic slab's cell. A learned potential proposed the poses, r²SCAN+rVV10 relaxed the best, and the other functionals took its lowest structure, which they relaxed again on metals and left as it was elsewhere, so another form may be lower in them. Each value is for the lowest structure found in which the adsorbate stays whole, counted from the clean slab and the free adsorbate, and is negative for binding. A member that reacted in every start, or in effect in its lowest structure, is missing. Reactions weren't searched for and no barrier was calculated, so a member with no remark on a lower product may be only metastable too. Members can also differ in their cell, as each one's coverage shows, and unlike surfaces in their slab's thickness and in how fully they're ended."], "members": [{"member": "a free sheet of graphene", "note": "0.8 per nm²; no bond to the surface; its class is unchecked against measurements", "r²SCAN+rVV10": -0.37, "rev-vdW-DF2": -0.36, "RPBE-D3": -0.35}, {"member": "a free monolayer of h-BN", "note": "0.7 per nm²; no bond to the surface; its class is unchecked against measurements", "r²SCAN+rVV10": -0.36, "rev-vdW-DF2": -0.34, "RPBE-D3": -0.33, "HSE06-D3": -0.43, "ωB97M-V": -0.42}, {"member": "a free monolayer of MoS₂", "note": "0.7 per nm²; no bond to the surface; its class is unchecked against measurements", "r²SCAN+rVV10": -0.36, "rev-vdW-DF2": -0.36, "RPBE-D3": -0.4, "HSE06-D3": -0.59, "ωB97M-V": -0.46}, {"member": "a free monolayer of WS₂", "note": "0.7 per nm²; no bond to the surface; its class is unchecked against measurements", "r²SCAN+rVV10": -0.36, "rev-vdW-DF2": -0.36, "RPBE-D3": -0.42, "HSE06-D3": -0.62, "ωB97M-V": -0.46}, {"member": "a free monolayer of WSe₂", "note": "0.7 per nm²; no bond to the surface; its class is unchecked against measurements", "r²SCAN+rVV10": -0.37, "rev-vdW-DF2": -0.34, "RPBE-D3": -0.44, "HSE06-D3": -0.64, "ωB97M-V": -0.46}], "agreement": {"margin": 0.05, "all methods": {"on_each_member's_sign": {"agree": 5, "disagree": 0}, "on_each_pair's_order": {"agree": 0, "disagree": 0, "too_close_to_tell": 10}}, "rev-vdW-DF2 against r²SCAN+rVV10": {"on_each_member's_sign": {"agree": 5, "disagree": 0}, "on_each_pair's_order": {"agree": 0, "disagree": 0, "too_close_to_tell": 10}, "mean_difference": 0.012, "mean_absolute_difference_as_percent_of_the_mean_size": 3.3, "mean_absolute_difference_in_changes_between_members_as_percent_of_their_mean_size": null}, "RPBE-D3 against r²SCAN+rVV10": {"on_each_member's_sign": {"agree": 5, "disagree": 0}, "on_each_pair's_order": {"agree": 0, "disagree": 0, "too_close_to_tell": 10}, "mean_difference": -0.024, "mean_absolute_difference_as_percent_of_the_mean_size": 12.1, "mean_absolute_difference_in_changes_between_members_as_percent_of_their_mean_size": null}, "HSE06-D3 against r²SCAN+rVV10": {"on_each_member's_sign": {"agree": 4, "disagree": 0}, "on_each_pair's_order": {"agree": 0, "disagree": 0, "too_close_to_tell": 6}, "mean_difference": -0.208, "mean_absolute_difference_as_percent_of_the_mean_size": 57.2, "mean_absolute_difference_in_changes_between_members_as_percent_of_their_mean_size": null}, "ωB97M-V against r²SCAN+rVV10": {"on_each_member's_sign": {"agree": 4, "disagree": 0}, "on_each_pair's_order": {"agree": 0, "disagree": 0, "too_close_to_tell": 6}, "mean_difference": -0.0875, "mean_absolute_difference_as_percent_of_the_mean_size": 24.1, "mean_absolute_difference_in_changes_between_members_as_percent_of_their_mean_size": null}}}]}